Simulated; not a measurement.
{"film": "amorphous InGaZnO₄ of low density (5.24 g/cm³)", "defect": "one H in an oxygen vacancy", "series": "Single H atoms in oxygen vacancies in amorphous InGaZnO₄ of low density (5.24 g/cm³), from site to site", "method": "Plane-wave PAW DFT in our DFT code, at the one k-point (¼, ¼, ¼) and at the film's own fixed lattice. r²SCAN found the structures, with the middle of a smooth cutoff at 330 eV in the searches and then at 540 eV. HSE06, DD-PBE0 and HISS are single points at those structures, at 510 eV. DD-PBE0 has 1/ε∞ = 0.307 of exact exchange, by the film's calculated ε∞, and HISS is a double range-separated hybrid. An even number of electrons was relaxed without spin, and then tested for a lower magnetic state in r²SCAN, but in the hybrids only at saddles with a narrow gap. \"HSE06, relaxed\" is no single point, but has each structure converged again in HSE06. At each charge DFT relaxed starting structures about the site, and for a full shell that stayed there a learned potential proposed more. The lowest form at the site was taken, which needn't be the lowest in the cell. Where hops were searched, it then settled, step by step, into any lower minimum that it reaches with its electrons kept, either over less than 0.2 eV or, if that minimum is no hop away, by a way no higher than its lowest hop. Values are for the settled form unless they say otherwise. Only forms with the H on metal were searched, and a hydroxyl beside trapped electrons may lie lower. Further electrons count as the defect's if a metal within 4.2 Å of the H has a good share of them, so their trap may be a new bond beside it. Some starts at −1 moved metals or an O by 1 to 3 Å to make room for one, and how fast such a form arises is unknown. The learned potential followed up only the first round of those starts, and only where that gave a new or lower form. A hop moves an O or H by over 1.5 Å to another site, or changes what an H is bonded to. It keeps any trapped electrons at every minimum and saddle on its way, and in r²SCAN has a barrier back of at least 0.15 eV. Its barrier is r²SCAN's highest saddle over the start, with no zero-point energy or correction for images. Where it has several, those within 0.1 eV of that one were tested too, and some lower ones, as where its prefactor is large. Its rate adds the waiting time over any of them that lengthens the wait by a quarter or more in some method. An untested one may still be the slowest. A rate is along that one way, and counts no time in any minimum but the start. A hop's end may fall further. A single hop may be undone, so these aren't the activation energies of diffusion. Climbing-image nudged elastic bands (NEBs) ran towards the likeliest neighbouring minima. A saddle was sought at each hump, and any that converged was relaxed down both sides, until saddles, or NEBs with no hump, joined the two ends, or a few rounds had run. The lowest hops found are given, with each sort of end in turn. Rates are from harmonic transition-state theory with quantum modes and no thermal expansion, times Skodje and Truhlar's tunnelling factor for a parabolic barrier. A prefactor is one saddle's rate divided by exp(−barrier/kT), so it includes the zero-point energy, which the barrier leaves out. Every method's rate has r²SCAN's prefactor, in which any other mode within 15 cm⁻¹ of zero counts as 15. The modes are the whole cell's, at the lower cutoff. Structures and charges are r²SCAN's. In, Ga and Zn count as bonded to O within 2.65, 2.35 and 2.5 Å, and to H within 2.45, 2.2 and 2.25. A bond to O is broken or made if it passes that by 0.15 Å on both sides. Coordinates are in Å from the O, the vacant site, the H or the middle of two H.", "film's_making": "The film is modelled by 8 cubic, periodic and stoichiometric cells of 168 atoms, with no surface and no hydrogen of their own. A learned potential cooled each from a melt, at 10 K/ps from 1,900 to 700 K, in a swollen box that it then released, which left it less dense, with wider voids. r²SCAN relaxed the cells to zero pressure, though a cube keeps a shear stress of about 1 GPa, and aged them: it put a vacancy (neutral, and +2) or a proton at each O, or a hydride beside each metal atom, relaxed, undid that and relaxed again, and kept any form that was over 0.04 eV lower with no O–O or metal–metal bond. A wider search can still find lower ones. A sputtered or ALD film isn't made so, and its structure may differ.", "known_errors": "At 34 sites r²SCAN's search was repeated with twice the effort and another seed. Of their 50 lowest barriers, 37 stayed within 0.05 eV. The rest moved by a median of 24%, and three several-fold, mostly as the defect began in another form. At the full cutoff and with opposite finite differences, 12 hops' r²SCAN prefactors moved by 0.08 of a decade (root mean square; 20%), but the harmonic approximation itself wasn't tested. Converged again in cells eight times as large, in r²SCAN at the lower cutoff, 61 barriers moved by 0.10 eV (root mean square; 12% of their mean), and most where the defect rearranges the film widely. Nine more had saddles whose filled level lay over r²SCAN's conduction edge or within 0.3 eV of it, and at least four of those ionised. Even with their electrons kept at the defect, the nine fell by 25% on average (17% in HSE06 at those structures), and two by over 75%. At the same structures, 31 r²SCAN barriers differed in VASP by 0.05 eV (root mean square; 6%). Against the RPA at the same structures, 36 barriers of defects with H were on average 12% lower in r²SCAN, and 7 to 8% in HSE06 and DD-PBE0, while HISS's scattered by 12%. For 24 of bare vacancies, the root mean square difference was 5% in HSE06 and DD-PBE0, 10% in r²SCAN and 14% in HISS.", "lab_check": "We found no measured barrier or rate that is known to be this defect's, so these values are unchecked. Models of films' anneals and transistors' drift that were built on like calculations have missed their tests against measurements.", "cell": {"atoms": "In24 Ga24 Zn24 O96", "side_Å": 13.49, "film's_density_g/cm³": 5.24}, "site": "cell 6, site 162 (InZn2), an O that was chosen at random, apart from its cell's others", "charges": [{"charge": "+1", "start": {"vacant_O_site_in_the_perfect_film": {"its_metals_(and_how_many_O_each_has)": "Zn at 1.89 Å (4 O), Zn at 1.99 Å (4 O), In at 2.08 Å (5 O)", "Bader_charge_e": -1.24, "electron's_potential_energy_over_the_mean_at_O_eV": 0.58}, "hydrogen_is": "H on metal", "hydrogen": [{"nearest_O_Å": 2.712, "its_metals": "Zn at 1.74 Å (4 O), In at 1.86 Å (4 O)", "Bader_charge_e": -0.41}]}, "search": "36 relaxations at neighbouring places, 18 NEBs and 20 saddles", "hops": [{"hop": "from H on metal to a hydroxyl", "saddles_on_the_way": 1, "H_moves_Å": [2.72], "film's_change": {"furthest_move": "In by 0.70 Å", "move_over_0.5_Å": "1 In", "bonds_broken": "1 In–O and 1 Zn–O"}, "saddle": {"its_unstable_mode_moves_most": "H", "hydrogen": [{"nearest_O_Å": 1.425, "next_O_Å": 2.99, "between_those_O_Å": 2.87, "nearest_O's_metals": "Ga at 1.87 Å (4 O), Ga at 1.89 Å (4 O), Zn at 2.48 Å (4 O)", "its_metals": "Zn at 1.90 Å (4 O), In at 2.29 Å (3 O)", "Bader_charge_e": 0.04}], "atoms_within_3.5_Å_of_the_moving_H_xyz": "H 0.00 0.00 0.00; O 0.37 -1.28 0.52; Zn -0.07 -0.56 -1.81; In -0.65 2.06 -0.77; Ga 2.11 -1.64 -0.10; Ga -0.89 -2.59 0.06; O 1.84 -1.34 -1.94; O -1.04 -2.25 -1.70; O 3.32 -0.45 0.58; O -2.57 1.46 -1.78; O -0.69 0.23 -3.42", "imaginary_wavenumber_cm⁻¹": 1348}, "end": {"hydrogen_is": "a hydroxyl", "hydrogen": [{"nearest_O_Å": 0.965, "next_O_Å": 3.07, "between_those_O_Å": 3.03, "nearest_O's_metals": "Ga at 1.91 Å (4 O), Ga at 1.95 Å (4 O)", "Bader_charge_e": 0.62}], "trapped_electrons": {"of_the_highest_filled_level": "In with 3 O has 27% (and gains 0.76 e), Zn with 3 O has 19% (and gains 0.35 e)", "closest_of_those_metals": "In–Zn at 2.65 Å, against 3.11 in the perfect film"}}, "end_over_the_start_eV": {"r²SCAN": 0.36, "HSE06": 0.3, "DD-PBE0": 0.37, "HISS": 0.45, "HSE06, relaxed": 0.3}, "barrier_eV": {"r²SCAN": 1.33, "HSE06": 1.38, "DD-PBE0": 1.51, "HISS": 1.72, "HSE06, relaxed": 1.38}, "barrier's_range_across_methods": {"eV": 0.39, "percent_of_their_mean": 26}, "zero-point_change_eV": -0.1, "rates": {"100 °C": {"prefactor_THz": 1500.0, "log10_of_the_rate_per_second": {"r²SCAN": -2.8, "HSE06": -3.5, "DD-PBE0": -5.3, "HISS": -8.0, "HSE06, relaxed": -3.4}, "range_in_decades": 5.2, "H's_rate_over_D's": 4.8}, "250 °C": {"prefactor_THz": 340.0, "log10_of_the_rate_per_second": {"r²SCAN": 1.7, "HSE06": 1.2, "DD-PBE0": -0.1, "HISS": -2.0, "HSE06, relaxed": 1.3}, "range_in_decades": 3.7, "H's_rate_over_D's": 2.3}, "400 °C": {"prefactor_THz": 210.0, "log10_of_the_rate_per_second": {"r²SCAN": 4.4, "HSE06": 4.0, "DD-PBE0": 3.0, "HISS": 1.5, "HSE06, relaxed": 4.0}, "range_in_decades": 2.9, "H's_rate_over_D's": 1.9}}}, {"hop": "from H on metal to a hydroxyl", "saddles_on_the_way": 1, "H_moves_Å": [2.88], "film's_change": {"furthest_move": "In by 0.85 Å", "move_over_0.5_Å": "1 In", "bonds_broken": "1 In–O"}, "saddle": {"its_unstable_mode_moves_most": "H", "hydrogen": [{"nearest_O_Å": 1.36, "next_O_Å": 2.59, "between_those_O_Å": 2.85, "nearest_O's_metals": "Ga at 1.84 Å (4 O), Zn at 2.05 Å (4 O), In at 2.15 Å (5 O)", "its_metals": "Zn at 1.82 Å (4 O), In at 1.91 Å (4 O)", "Bader_charge_e": 0.01}], "atoms_within_3.5_Å_of_the_moving_H_xyz": "H 0.00 0.00 0.00; O -0.50 -0.83 -0.96; Zn 0.19 -1.63 0.80; In -0.40 1.57 1.02; O -2.46 0.61 0.53; Ga 0.54 -1.54 -2.30; O 1.56 2.35 0.76; In -2.63 -0.71 -1.16; O 2.16 -0.74 -2.15; O 2.12 -2.32 0.43; O -1.04 2.94 -0.76; O -0.90 -3.26 0.71", "imaginary_wavenumber_cm⁻¹": 1238}, "end": {"hydrogen_is": "a hydroxyl", "hydrogen": [{"nearest_O_Å": 0.972, "next_O_Å": 2.46, "between_those_O_Å": 3.05, "nearest_O's_metals": "Ga at 1.89 Å (4 O), Zn at 2.21 Å (4 O), In at 2.26 Å (5 O)", "Bader_charge_e": 0.6}], "trapped_electrons": {"of_the_highest_filled_level": "In with 3 O has 28% (and gains 0.80 e), Zn with 4 O has 18% (and gains 0.29 e)", "closest_of_those_metals": "In–Zn at 2.68 Å, against 3.11 in the perfect film"}}, "end_over_the_start_eV": {"r²SCAN": 0.25, "HSE06": 0.15, "DD-PBE0": 0.23, "HISS": 0.37, "HSE06, relaxed": 0.15}, "barrier_eV": {"r²SCAN": 1.54, "HSE06": 1.57, "DD-PBE0": 1.64, "HISS": 1.78, "HSE06, relaxed": 1.57}, "barrier's_range_across_methods": {"eV": 0.24, "percent_of_their_mean": 15}, "zero-point_change_eV": -0.06, "rates": {"100 °C": {"prefactor_THz": 180.0, "log10_of_the_rate_per_second": {"r²SCAN": -6.5, "HSE06": -6.9, "DD-PBE0": -7.9, "HISS": -9.8, "HSE06, relaxed": -6.9}, "range_in_decades": 3.3, "H's_rate_over_D's": 3.5}, "250 °C": {"prefactor_THz": 67.0, "log10_of_the_rate_per_second": {"r²SCAN": -1.0, "HSE06": -1.3, "DD-PBE0": -1.9, "HISS": -3.3, "HSE06, relaxed": -1.3}, "range_in_decades": 2.3, "H's_rate_over_D's": 2.1}, "400 °C": {"prefactor_THz": 47.0, "log10_of_the_rate_per_second": {"r²SCAN": 2.2, "HSE06": 1.9, "DD-PBE0": 1.4, "HISS": 0.3, "HSE06, relaxed": 1.9}, "range_in_decades": 1.8, "H's_rate_over_D's": 1.8}}}, {"hop": "H moves among the metals", "saddles_on_the_way": 1, "H_moves_Å": [4.33], "film's_change": {"furthest_move": "Zn by 0.78 Å", "move_over_0.5_Å": "2 Zn", "bonds_broken": "2 Zn–O", "bonds_made": "2 Zn–O"}, "saddle": {"its_unstable_mode_moves_most": "H", "hydrogen": [{"nearest_O_Å": 2.387, "its_metals": "Zn at 1.75 Å (3 O), Zn at 2.18 Å (3 O)", "Bader_charge_e": -0.43}], "atoms_within_3.5_Å_of_the_moving_H_xyz": "H 0.00 0.00 0.00; Zn 0.99 0.42 -1.38; Zn 1.43 -1.41 0.86; O 1.51 -1.49 -1.09; Ga -0.10 -2.27 -1.45; O 1.08 2.31 -0.87; O -1.89 -1.90 -1.06; O 1.28 1.82 2.08; Ga -0.45 3.20 -1.28", "imaginary_wavenumber_cm⁻¹": 424}, "end": {"hydrogen_is": "H on metal", "hydrogen": [{"nearest_O_Å": 2.759, "its_metals": "Zn at 1.69 Å (3 O), Zn at 1.73 Å (3 O)", "Bader_charge_e": -0.43}]}, "end_over_the_start_eV": {"r²SCAN": 1.36, "HSE06": 1.44, "DD-PBE0": 1.5, "HISS": 1.6, "HSE06, relaxed": 1.43}, "barrier_eV": {"r²SCAN": 2.44, "HSE06": 2.59, "DD-PBE0": 2.66, "HISS": 2.84, "HSE06, relaxed": 2.58}, "barrier's_range_across_methods": {"eV": 0.39, "percent_of_their_mean": 15}, "zero-point_change_eV": -0.09, "rates": {"100 °C": {"prefactor_THz": 210.0, "log10_of_the_rate_per_second": {"r²SCAN": -18.7, "HSE06": -20.6, "DD-PBE0": -21.6, "HISS": -24.0, "HSE06, relaxed": -20.5}, "range_in_decades": 5.3, "H's_rate_over_D's": 1.8}, "250 °C": {"prefactor_THz": 130.0, "log10_of_the_rate_per_second": {"r²SCAN": -9.4, "HSE06": -10.8, "DD-PBE0": -11.5, "HISS": -13.2, "HSE06, relaxed": -10.7}, "range_in_decades": 3.8, "H's_rate_over_D's": 1.6}, "400 °C": {"prefactor_THz": 100.0, "log10_of_the_rate_per_second": {"r²SCAN": -4.3, "HSE06": -5.4, "DD-PBE0": -5.9, "HISS": -7.2, "HSE06, relaxed": -5.3}, "range_in_decades": 2.9, "H's_rate_over_D's": 1.5}}}]}], "note_on_the_runs": "A run of rough relaxations has up to four, with the time of all and the steps of the longest.", "run_times": ["rough r²SCAN relaxations of a search, in our DFT code, 9 runs (168 atoms): 347 to 667 s each on 8 vCPUs (AMD EPYC).", "rough r²SCAN bands, with their saddles and descents, in our DFT code, 18 runs (168 atoms): 329 to 1,643 s each on 8 vCPUs (AMD EPYC).", "r²SCAN saddle search and single point, in our DFT code, 3 runs (168 atoms): 324 to 492 s each on 8 vCPUs (AMD EPYC).", "single points in HSE06, DD-PBE0, HISS, with the search for lower states, in our DFT code, 6 runs (168 atoms): 40 to 53 s each on one H200.", "HSE06 saddle search and single point, in our DFT code, 3 runs (168 atoms): 32 to 48 s each on one H200.", "r²SCAN relaxation and single point, in our DFT code, 3 runs (168 atoms): 261 to 457 s each on 8 vCPUs (AMD EPYC).", "HSE06 relaxation and single point, in our DFT code, 3 runs (168 atoms): 27 to 28 s each on one H200.", "the whole cell's rough r²SCAN force constants, by finite differences, in our DFT code, 4 runs (168 atoms): 188 to 231 s each on one H200."]}